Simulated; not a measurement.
{"formula": "CaV2F12", "space_group": "P-1", "property": "Bader charges", "method": {"name": "r²SCAN+rVV10, with Bader's analysis of the density", "program": "our DFT code", "known_error": "In our tests on over 100 crystals, our DFT code's and VASP's mean charges of an element differed by 0.01 e in the median, and by about 0.3 e at most, in perchlorates, where our DFT code's match a calculation with all the electrons."}, "notes": ["Sites are numbered by element in the order of the structure's list, and are given only where an element's atoms differ by 0.05 e or more.", "A Bader charge is not an oxidation state: in a salt it's usually smaller, and in an alloy it also counts how the atoms share the space.", "Our own script averages the atoms' charges, and gives any maximum of the density on a bond between two like atoms of a non-metal or metalloid to those atoms.", "The remaining notes are on the crystal's structure and ground state.", "The gap of a halide in r²SCAN+rVV10 is typically 25 to 35% too narrow, by our tests."], "structure": {"cell": {"a": 4.889, "b": 5.381, "c": 8.762, "alpha": 74.69, "beta": 90.31, "gamma": 64.31}, "sites": [["Ca", "1a", 0, 0, 0], ["V", "2i", 0.244, 0.5214, 0.7226], ["F", "2i", 0.0194, 0.2654, 0.4446], ["F", "2i", -0.009, 0.7242, 0.8481], ["F", "2i", 0.0531, 0.2886, 0.7747], ["F", "2i", 0.4269, 0.7367, 0.7073], ["F", "2i", 0.5042, 0.7167, 0.0825], ["F", "2i", 0.5017, 0.2888, 0.6312]], "relaxed_in": "r²SCAN+rVV10", "starting_structure": "a guess, made by putting other elements into another crystal's structure, and relaxing or resizing it with learned potentials"}, "values": {"mean_charges_e": {"Ca": 1.72, "V": 2.63, "F": -0.58}, "charges_of_unlike_sites_e": {"F1": -0.48, "F2": -0.66, "F3": -0.65, "F4": -0.5, "F5": -0.69, "F6": -0.5}, "mean_basin_volumes_Å3": {"Ca": 11.9, "V": 5.7, "F": 14.6}}, "ground_state": {"method": "r²SCAN+rVV10", "program": "our DFT code", "energy_above_hull_meV_per_atom": 0, "magnetic_order": "none"}, "run_times": {"this_property": ["Our DFT code, r²SCAN+rVV10 single point with Bader charges (15 atoms, 224 k-points): 24 s on 16 vCPUs (AMD EPYC)."]}}